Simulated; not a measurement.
{"material": "F-43m CdS(110) on C2/m AlWO₄(20-1)", "family": "junctions of semiconductors and insulators", "design": {"substrate": "AlWO4", "film": "CdS F-43m", "fit": 1}, "method": "One abrupt interface between two stoichiometric slabs in vacuum, at 0 K, with the film strained to the substrate. Indices are on the axes of each space group's standard setting. Each crystal was relaxed beforehand in r²SCAN+rVV10 in VASP. The learned potential PET-MAD ranked its faces and endings, and with D3 chose the arrangement, and but for magnetic metals and some other magnets set the film's thinning and inner displacements and each slab's far face, which DFT holds as they are. r²SCAN+rVV10 in our DFT code (PAW, 480 eV, dipole correction) relaxed up to 6 Å on each side of the interface, and the same atoms of each slab alone, for up to three pairs of endings. The values are those of the pair with the highest work of separation less the cost of its two cuts, which is the potential's less what the bare slabs gain in DFT. Band edges are those of the unstrained bulk crystals in HSE06, plus any spin–orbit shift from r²SCAN in VASP, lined up by the atoms' potentials in each slab's middle, and followed to the interface along any field there.", "check_against_measurements": {"summary": "The valence offsets were compared with published measurements on 103 pairs, whatever face was measured, and the conduction offsets on 40, many of them derived from measured gaps. They were 0.91 and 0.93 eV off (root mean square). Half of the valence offsets were within 0.38 eV, but 19 missed by over 1 eV, and the worst by 3.9 eV. Sorted afterwards, those with a face that is said to be made neutral by a partly filled plane, or with a warning of a field, did no better than predicting no change, and those with a gap of over 6 eV were about 1.2 eV off. The work and the dipole are unchecked. About a fifth of the library was added after this comparison: most of its magnets, ordered alloys and semimetals, every crystal of over 24 atoms, and those with Pr, Nd or a noble gas.", "properties": {"valence offset": {"bar": "missed, with a mean error in a change of 0.92 eV, against a bar of 0.35 and 1.76 for predicting no change", "least_change_taken_as_resolved": "0.95 eV"}, "conduction offset": {"bar": "missed, with a mean error in a change of 0.70 eV, against a bar of 0.35 and 1.42 for predicting no change", "least_change_taken_as_resolved": "0.95 eV"}}}, "known_limit": "Our DFT code often warns that a k-mesh, which is shifted off Γ, lacks the crystal's symmetry. For 107 bulk crystals with that warning, the HSE06 gaps were within 0.1 eV of VASP's. Its effect on the slabs is untested.", "warnings": ["Nothing tests how far the two crystals would react in time, or whether this interface could be grown. Other faces, endings or oxygen contents can give very different values."], "caution": "Some of these results are doubtful; see the notes after them.", "substrate": {"formula": "AlWO4", "space_group": "C2/m", "lattice_lengths_A": [9.084, 5.71, 4.547], "face": "(20-1)", "cells_in_the_ending": 1, "outer_planes_before_relaxing": "O₂, Al₂W₂O₄ at 1.5 Å, O₂ at 2.9 Å", "on_the_relaxed_bare_face": "each element's outermost atom lies at a depth of 0.0 Å for O, 1.4 Å for W and 1.5 Å for Al", "hse06_gap_eV": 2.33, "r2scan_rvv10_gap_without_spin_orbit_coupling_eV": 1.41, "spin_orbit_coupling_included": true, "bare_ionisation_energy_eV": 7.6, "bare_electron_affinity_eV": 5.27}, "film": {"formula": "CdS", "space_group": "F-43m", "lattice_lengths_A": [5.862, 5.862, 5.862], "face": "(110)", "cells_in_the_ending": 1, "outer_planes_before_relaxing": "CdS, CdS at 2.1 Å", "on_the_relaxed_bare_face": "each element's outermost atom lies at a depth of 0.0 Å for S and 0.6 Å for Cd", "note": "The lattice lengths are the unstrained crystal's, and the bare levels the strained film's.", "hse06_gap_eV": 2.11, "r2scan_rvv10_gap_without_spin_orbit_coupling_eV": 1.5, "spin_orbit_coupling_included": true, "bare_ionisation_energy_eV": 6.66, "bare_electron_affinity_eV": 4.55}, "fit": "3 cells of CdS(110) on 2 of AlWO₄(20-1), with [001] along [010], in 71.9 Å² and 234 atoms; the film is strained by +1.3% and −2.6% in the plane and +1.1% along its normal", "values": {"valence_offset_eV": 1.26, "conduction_offset_eV": 1.04, "work_of_separation_J_per_m2": 0.35, "shortest_distance_across_A": 2.37, "interface_dipole_eV": 0.31, "alignment": "staggered (type II), with the lower conduction edge in AlWO₄ and the higher valence edge in CdS"}, "standard_errors": {}, "definitions": {"valence_offset_eV": "The film's valence edge less the substrate's.", "conduction_offset_eV": "The film's conduction edge less the substrate's.", "work_of_separation_J_per_m2": "The energy to part the interface into two relaxed slabs, with the film still strained.", "shortest_distance_across_A": "The shortest distance between an atom of the substrate and one of the film.", "interface_dipole_eV": "How far joining raises the film's levels against the substrate's, from where a common vacuum level puts them."}, "search": ["the learned potential PET-MAD, with D3's dispersion, relaxed 32 placings, and has a work of separation of 0.31 J/m² for this one", "AlWO₄ ends, before relaxing and in one cell of its face, in O₂, Al₂W₂O₄ at 1.5 Å, O₂ at 2.9 Å", "CdS ends, before relaxing and in one cell of its face, in CdS, CdS at 2.1 Å"], "other_endings": [], "bonding": "shortest distance across 2.37 Å (Cd–O, the film's atom first); contacts within 1.17 times their covalent radii and 0.7 Å of both atoms' shortest: Cd–O 2.8 per nm² at 2.37–2.45 Å", "structure": {"cell_A": [[5.71, 0.0, 0.0], [0.0, 12.6, 0.0], [0.0, 0.0, 60.48]], "symbols": "O O Al O O W W O O Al O O O O Al O O W W O O Al O O O O Al O O W W O O Al O O O O Al O O W W O O Al O O O O Al O O W W O O Al O O O O Al O O W W O O Al O O O O Al O O W W O O Al O O O O Al O O W W O O Al O O O O Al O O W W O O Al O O O O Al O O W W O O Al O O O O Al O O W W O O Al O O O O Al O O W W O O Al O O O O Al O O W W O O Al O O O O Al O O W W O O Al O O Cd S Cd S Cd S Cd S Cd S Cd S Cd S Cd S Cd S Cd S Cd S Cd S Cd S Cd S Cd S Cd S Cd S Cd S Cd S Cd S Cd S Cd S Cd S Cd S Cd S Cd S Cd S Cd S Cd S Cd S Cd S Cd S Cd S", "substrate_atoms": 168, "positions_from_the_learned_potential_A": [[2.86, 6.33, 7.38], [5.71, 6.24, 7.63], [5.71, 3.15, 8.96], [4.25, 4.3, 8.75], [1.46, 4.3, 8.75], [4.19, 6.26, 8.77], [1.53, 6.26, 8.77], [4.3, 1.93, 8.75], [1.41, 1.94, 8.76], [2.85, 3.08, 9.12], [5.71, 6.3, 10.13], [2.85, 6.25, 10.25], [5.71, 3.16, 10.73], [2.86, 3.11, 10.9], [2.85, 0.03, 12.05], [1.39, 1.23, 12.14], [4.32, 1.22, 12.14], [1.3, 3.13, 12.21], [4.41, 3.13, 12.21], [4.31, 5.04, 12.15], [1.4, 5.04, 12.15], [2.85, 6.24, 12.26], [2.85, 3.15, 13.49], [5.71, 3.11, 13.68], [2.85, 0.01, 13.98], [2.85, 6.27, 14.17], [2.85, 3.17, 15.37], [1.41, 4.39, 15.47], [4.3, 4.39, 15.47], [1.3, 6.29, 15.47], [4.41, 6.29, 15.47], [1.45, 1.89, 15.48], [4.26, 1.89, 15.48], [5.71, 3.11, 15.57], [2.85, 6.3, 16.77], [5.71, 6.27, 16.96], [2.85, 3.16, 17.26], [5.71, 3.13, 17.45], [5.71, 0.02, 18.64], [4.26, 1.24, 18.74], [1.45, 1.24, 18.74], [4.16, 3.14, 18.75], [1.55, 3.14, 18.75], [1.45, 5.04, 18.75], [4.26, 5.04, 18.75], [5.71, 6.26, 18.85], [5.71, 3.15, 20.04], [2.85, 3.12, 20.23], [5.71, 0.01, 20.53], [5.71, 6.28, 20.72], [5.71, 3.17, 21.92], [4.26, 4.39, 22.02], [1.45, 4.39, 22.02], [4.16, 6.29, 22.02], [1.55, 6.29, 22.02], [4.3, 1.89, 22.03], [1.41, 1.89, 22.03], [2.85, 3.11, 22.12], [2.85, 0.01, 23.32], [2.85, 6.27, 23.51], [5.71, 3.17, 23.81], [2.85, 3.13, 24.0], [2.86, 0.04, 25.22], [1.4, 1.25, 25.33], [4.31, 1.25, 25.32], [1.3, 3.15, 25.28], [4.41, 3.15, 25.28], [4.32, 5.05, 25.33], [1.39, 5.05, 25.34], [2.86, 6.26, 25.43], [2.86, 3.17, 26.62], [5.71, 3.12, 26.77], [2.88, 0.04, 27.18], [2.86, 6.27, 27.33], [2.86, 3.2, 28.42], [1.39, 4.36, 28.75], [4.31, 4.36, 28.77], [1.31, 6.32, 28.66], [4.39, 6.32, 28.68], [1.47, 1.96, 28.75], [4.25, 1.97, 28.78], [0.0, 3.12, 28.55], [0.02, 12.56, 29.89], [0.02, 6.4, 30.13], [0.0, 0.03, 7.38], [2.85, 12.54, 7.63], [2.85, 9.45, 8.96], [1.39, 10.6, 8.75], [4.32, 10.61, 8.75], [1.33, 12.56, 8.77], [4.38, 12.56, 8.77], [1.45, 8.23, 8.75], [4.26, 8.24, 8.76], [5.71, 9.38, 9.12], [2.85, 12.6, 10.13], [5.71, 12.55, 10.25], [2.85, 9.46, 10.73], [0.0, 9.41, 10.9], [5.71, 6.33, 12.05], [4.24, 7.53, 12.14], [1.47, 7.52, 12.14], [4.15, 9.43, 12.21], [1.56, 9.43, 12.21], [1.46, 11.34, 12.15], [4.25, 11.34, 12.15], [5.71, 12.54, 12.26], [5.71, 9.45, 13.49], [2.85, 9.41, 13.68], [5.71, 6.31, 13.98], [5.71, 12.57, 14.17], [5.71, 9.47, 15.37], [4.26, 10.69, 15.47], [1.45, 10.69, 15.47], [4.16, 12.59, 15.47], [1.55, 12.59, 15.47], [4.3, 8.19, 15.48], [1.41, 8.19, 15.48], [2.85, 9.41, 15.57], [5.71, 12.6, 16.77], [2.85, 12.57, 16.96], [5.71, 9.46, 17.26], [2.85, 9.43, 17.45], [2.85, 6.32, 18.64], [1.41, 7.54, 18.74], [4.3, 7.54, 18.74], [1.3, 9.44, 18.75], [4.41, 9.44, 18.75], [4.3, 11.34, 18.75], [1.41, 11.34, 18.75], [2.85, 12.56, 18.85], [2.85, 9.45, 20.04], [5.71, 9.42, 20.23], [2.85, 6.31, 20.53], [2.85, 12.58, 20.72], [2.85, 9.47, 21.92], [1.41, 10.69, 22.02], [4.3, 10.69, 22.02], [1.3, 12.59, 22.02], [4.41, 12.59, 22.02], [1.45, 8.19, 22.03], [4.26, 8.19, 22.03], [5.71, 9.41, 22.12], [5.71, 6.31, 23.32], [5.71, 12.57, 23.51], [2.85, 9.47, 23.81], [5.71, 9.43, 24.0], [5.71, 6.34, 25.22], [4.25, 7.54, 25.32], [1.46, 7.54, 25.33], [4.15, 9.45, 25.28], [1.56, 9.45, 25.28], [1.47, 11.36, 25.34], [4.25, 11.36, 25.33], [5.71, 12.56, 25.44], [5.71, 9.47, 26.57], [2.86, 9.42, 26.77], [5.7, 6.32, 27.19], [5.71, 0.0, 27.34], [5.7, 9.51, 28.34], [4.26, 10.65, 28.69], [1.43, 10.67, 28.64], [4.17, 0.01, 28.69], [1.56, 0.01, 28.66], [4.33, 8.27, 28.71], [1.36, 8.27, 28.66], [2.84, 9.42, 28.6], [2.85, 6.41, 29.81], [2.85, 12.45, 30.09], [0.97, 11.73, 52.47], [2.08, 1.23, 53.1], [3.4, 1.23, 50.97], [4.82, 11.73, 50.81], [0.57, 11.72, 48.73], [1.99, 1.22, 48.81], [3.38, 1.21, 46.69], [4.81, 11.71, 46.69], [0.52, 11.71, 44.59], [1.95, 1.21, 44.59], [3.38, 1.21, 42.5], [4.81, 11.71, 42.5], [0.52, 11.71, 40.4], [1.95, 1.21, 40.4], [3.38, 1.21, 38.31], [4.81, 11.71, 38.31], [0.47, 11.64, 36.15], [1.95, 1.12, 36.24], [3.39, 1.11, 34.1], [4.85, 11.65, 33.98], [0.8, 11.81, 32.02], [1.93, 1.43, 32.14], [0.97, 3.33, 52.47], [2.08, 5.43, 53.1], [3.4, 5.43, 50.97], [4.82, 3.33, 50.81], [0.57, 3.32, 48.73], [1.99, 5.42, 48.81], [3.38, 5.41, 46.69], [4.81, 3.31, 46.69], [0.52, 3.31, 44.59], [1.95, 5.41, 44.59], [3.38, 5.41, 42.5], [4.81, 3.31, 42.5], [0.52, 3.31, 40.4], [1.95, 5.41, 40.4], [3.38, 5.41, 38.31], [4.81, 3.31, 38.31], [0.67, 3.27, 36.36], [1.9, 5.48, 36.3], [3.45, 5.53, 34.27], [4.63, 3.3, 34.52], [0.76, 3.4, 32.95], [2.11, 5.26, 32.23], [0.97, 7.53, 52.47], [2.08, 9.63, 53.1], [3.4, 9.63, 50.97], [4.82, 7.53, 50.81], [0.57, 7.52, 48.73], [1.99, 9.62, 48.81], [3.38, 9.61, 46.69], [4.81, 7.51, 46.69], [0.52, 7.51, 44.59], [1.95, 9.61, 44.59], [3.38, 9.61, 42.5], [4.81, 7.51, 42.5], [0.52, 7.51, 40.4], [1.95, 9.61, 40.4], [3.38, 9.61, 38.31], [4.81, 7.51, 38.31], [0.51, 7.62, 36.19], [2.04, 9.63, 36.1], [3.3, 9.62, 33.79], [4.86, 7.6, 34.05], [0.84, 7.38, 32.15], [1.98, 9.58, 31.61]], "relaxed_positions_A": [[2.86, 6.33, 7.38], [5.71, 6.24, 7.63], [5.71, 3.15, 8.96], [4.25, 4.3, 8.75], [1.46, 4.3, 8.75], [4.19, 6.26, 8.77], [1.53, 6.26, 8.77], [4.3, 1.93, 8.75], [1.41, 1.94, 8.76], [2.85, 3.08, 9.12], [5.71, 6.3, 10.13], [2.85, 6.25, 10.25], [5.71, 3.16, 10.73], [2.86, 3.11, 10.9], [2.85, 0.03, 12.05], [1.39, 1.23, 12.14], [4.32, 1.22, 12.14], [1.3, 3.13, 12.21], [4.41, 3.13, 12.21], [4.31, 5.04, 12.15], [1.4, 5.04, 12.15], [2.85, 6.24, 12.26], [2.85, 3.15, 13.49], [5.71, 3.11, 13.68], [2.85, 0.01, 13.98], [2.85, 6.27, 14.17], [2.85, 3.17, 15.37], [1.41, 4.39, 15.47], [4.3, 4.39, 15.47], [1.3, 6.29, 15.47], [4.41, 6.29, 15.47], [1.45, 1.89, 15.48], [4.26, 1.89, 15.48], [5.71, 3.11, 15.57], [2.85, 6.3, 16.77], [5.71, 6.27, 16.96], [2.85, 3.16, 17.26], [5.71, 3.13, 17.45], [5.71, 0.02, 18.64], [4.26, 1.24, 18.74], [1.45, 1.24, 18.74], [4.16, 3.14, 18.75], [1.55, 3.14, 18.75], [1.45, 5.04, 18.75], [4.26, 5.04, 18.75], [5.71, 6.26, 18.85], [5.71, 3.15, 20.04], [2.85, 3.12, 20.23], [5.71, 0.01, 20.53], [5.71, 6.28, 20.72], [5.71, 3.17, 21.92], [4.26, 4.39, 22.02], [1.45, 4.39, 22.02], [4.16, 6.29, 22.02], [1.55, 6.29, 22.02], [4.3, 1.89, 22.03], [1.41, 1.89, 22.03], [2.85, 3.11, 22.12], [2.85, 0.01, 23.32], [2.85, 6.27, 23.51], [5.71, 3.17, 23.81], [2.85, 3.13, 24.0], [2.86, 0.02, 25.23], [1.41, 1.25, 25.32], [4.3, 1.25, 25.31], [1.3, 3.15, 25.28], [4.41, 3.15, 25.28], [4.31, 5.04, 25.32], [1.4, 5.05, 25.32], [2.85, 6.27, 25.43], [2.86, 3.17, 26.6], [5.71, 3.13, 26.77], [2.88, 0.01, 27.16], [2.86, 6.29, 27.31], [2.85, 3.21, 28.42], [1.4, 4.37, 28.73], [4.31, 4.37, 28.75], [1.31, 6.34, 28.65], [4.4, 6.34, 28.67], [1.46, 1.97, 28.73], [4.25, 1.98, 28.77], [0.0, 3.14, 28.56], [0.01, 12.6, 29.89], [0.0, 6.45, 30.13], [0.0, 0.03, 7.38], [2.85, 12.54, 7.63], [2.85, 9.45, 8.96], [1.39, 10.6, 8.75], [4.32, 10.61, 8.75], [1.33, 12.56, 8.77], [4.38, 12.56, 8.77], [1.45, 8.23, 8.75], [4.26, 8.24, 8.76], [5.71, 9.38, 9.12], [2.85, 12.6, 10.13], [5.71, 12.55, 10.25], [2.85, 9.46, 10.73], [0.0, 9.41, 10.9], [5.71, 6.33, 12.05], [4.24, 7.53, 12.14], [1.47, 7.52, 12.14], [4.15, 9.43, 12.21], [1.56, 9.43, 12.21], [1.46, 11.34, 12.15], [4.25, 11.34, 12.15], [5.71, 12.54, 12.26], [5.71, 9.45, 13.49], [2.85, 9.41, 13.68], [5.71, 6.31, 13.98], [5.71, 12.57, 14.17], [5.71, 9.47, 15.37], [4.26, 10.69, 15.47], [1.45, 10.69, 15.47], [4.16, 12.59, 15.47], [1.55, 12.59, 15.47], [4.3, 8.19, 15.48], [1.41, 8.19, 15.48], [2.85, 9.41, 15.57], [5.71, 12.6, 16.77], [2.85, 12.57, 16.96], [5.71, 9.46, 17.26], [2.85, 9.43, 17.45], [2.85, 6.32, 18.64], [1.41, 7.54, 18.74], [4.3, 7.54, 18.74], [1.3, 9.44, 18.75], [4.41, 9.44, 18.75], [4.3, 11.34, 18.75], [1.41, 11.34, 18.75], [2.85, 12.56, 18.85], [2.85, 9.45, 20.04], [5.71, 9.42, 20.23], [2.85, 6.31, 20.53], [2.85, 12.58, 20.72], [2.85, 9.47, 21.92], [1.41, 10.69, 22.02], [4.3, 10.69, 22.02], [1.3, 12.59, 22.02], [4.41, 12.59, 22.02], [1.45, 8.19, 22.03], [4.26, 8.19, 22.03], [5.71, 9.41, 22.12], [5.71, 6.31, 23.32], [5.71, 12.57, 23.51], [2.85, 9.47, 23.81], [5.71, 9.43, 24.0], [5.71, 6.34, 25.23], [4.26, 7.55, 25.3], [1.45, 7.55, 25.31], [4.15, 9.45, 25.28], [1.56, 9.45, 25.28], [1.45, 11.35, 25.32], [4.26, 11.35, 25.31], [5.71, 12.57, 25.44], [5.7, 9.47, 26.55], [2.86, 9.43, 26.77], [5.69, 6.33, 27.16], [5.7, 0.0, 27.32], [5.7, 9.52, 28.34], [4.28, 10.66, 28.66], [1.41, 10.68, 28.6], [4.16, 0.02, 28.68], [1.56, 0.03, 28.65], [4.32, 8.28, 28.67], [1.36, 8.27, 28.62], [2.84, 9.45, 28.64], [2.85, 6.44, 29.81], [2.85, 12.31, 30.07], [0.98, 11.71, 52.44], [2.1, 1.2, 53.08], [3.42, 1.2, 50.95], [4.84, 11.7, 50.78], [0.59, 11.69, 48.7], [2.01, 1.19, 48.79], [3.4, 1.18, 46.66], [4.83, 11.68, 46.66], [0.54, 11.68, 44.57], [1.97, 1.18, 44.57], [3.4, 1.18, 42.47], [4.83, 11.68, 42.47], [0.54, 11.68, 40.38], [1.97, 1.18, 40.38], [3.4, 1.18, 38.28], [4.83, 11.68, 38.28], [0.5, 11.6, 36.15], [1.96, 1.09, 36.22], [3.44, 1.06, 34.13], [4.88, 11.6, 33.95], [0.86, 11.77, 32.03], [2.04, 1.36, 32.1], [0.98, 3.31, 52.44], [2.1, 5.4, 53.08], [3.42, 5.4, 50.95], [4.84, 3.3, 50.78], [0.59, 3.29, 48.7], [2.01, 5.39, 48.79], [3.4, 5.38, 46.66], [4.83, 3.28, 46.66], [0.54, 3.28, 44.57], [1.97, 5.38, 44.57], [3.4, 5.38, 42.47], [4.83, 3.28, 42.47], [0.54, 3.28, 40.38], [1.97, 5.38, 40.38], [3.4, 5.38, 38.28], [4.83, 3.28, 38.28], [0.69, 3.26, 36.34], [1.93, 5.45, 36.25], [3.48, 5.48, 34.24], [4.68, 3.25, 34.47], [0.81, 3.31, 32.9], [2.15, 5.18, 32.17], [0.98, 7.51, 52.44], [2.1, 9.6, 53.08], [3.42, 9.6, 50.95], [4.84, 7.5, 50.78], [0.59, 7.49, 48.7], [2.01, 9.59, 48.79], [3.4, 9.58, 46.66], [4.83, 7.48, 46.66], [0.54, 7.48, 44.57], [1.97, 9.58, 44.57], [3.4, 9.58, 42.47], [4.83, 7.48, 42.47], [0.54, 7.48, 40.38], [1.97, 9.58, 40.38], [3.4, 9.58, 38.28], [4.83, 7.48, 38.28], [0.53, 7.59, 36.18], [2.07, 9.6, 36.05], [3.33, 9.57, 33.76], [4.89, 7.55, 34.01], [0.89, 7.32, 32.15], [2.03, 9.52, 31.53]], "largest_force_eV_per_A": 0.073}, "notes_on_the_results": {"warnings": ["Alone, the slab of AlWO₄ has states deep in its gap, as a face that isn't fully reconstructed does. Its bare levels, the dipole and the work may therefore be far from a real surface's, and so may the line-up where the crystals hardly bond.", "The joined cell has next to no gap in r²SCAN, so the offsets depend on how the states there are filled."]}, "run_times": ["structure search with the learned potential PET-MAD and D3 (234 atoms): 430 s on 16 vCPUs (Intel Xeon).", "r²SCAN+rVV10 potentials and edges of a bulk crystal in our DFT code, 2 runs (2 to 12 atoms): 7 to 13 s each on 16 vCPUs (Intel Xeon).", "HSE06 band edges of a bulk crystal in our DFT code, 2 runs (2 to 12 atoms): 7 to 13 s each on 16 vCPUs (AMD EPYC, Intel Xeon).", "r²SCAN+rVV10 relaxation of a slab in our DFT code, 3 runs (66 to 234 atoms): 219 to 1,222 s each on 16 vCPUs (AMD EPYC, Intel Xeon).", "r²SCAN+rVV10 single point of a slab in our DFT code, 3 runs (66 to 234 atoms): 56 to 264 s each on 16 vCPUs (AMD EPYC, Intel Xeon)."]}